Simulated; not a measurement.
{"material": "P6/mmm LaCu₂(10-10) on F-43m TiPtGe(110)", "family": "metals on semiconductors and insulators", "design": {"substrate": "TiPtGe", "film": "LaCu2", "fit": 1}, "method": "One abrupt interface between two stoichiometric slabs in vacuum, at 0 K, with the film strained to the substrate. Indices are on the axes of each space group's standard setting. Each crystal was relaxed beforehand in r²SCAN+rVV10 in VASP. The learned potential PET-MAD ranked its faces and endings, and with D3 chose the arrangement, and but for magnetic metals and some other magnets set the film's thinning and inner displacements and each slab's far face, which DFT holds as they are. r²SCAN+rVV10 in our DFT code (PAW, 480 eV, dipole correction) relaxed up to 6 Å on each side of the interface, and the same atoms of each slab alone, for up to three pairs of endings. The values are those of the pair with the highest work of separation less the cost of its two cuts, which is the potential's less what the bare slabs gain in DFT. Band edges are those of the unstrained bulk crystals in HSE06, plus any spin–orbit shift from r²SCAN in VASP, lined up by the atoms' potentials in each slab's middle, and followed to the interface along any field there.", "check_against_measurements": {"summary": "The barriers were compared with published measurements on 249 pairs, whatever face was measured and with a pair's two barriers related by its measured gap, and were 0.45 eV off for electrons and 0.53 for holes (root mean square), with the largest misses on wide gaps. Their differences between two substrates under one metal beat predicting none, though for electrons only narrowly without the gaps of over 5 eV, but those between two metals on one substrate didn't: they were 0.44 eV off against 0.38, though 70% of those measured at 0.2 eV or more had the right sign. The works were compared with those of 62 pairs, mostly from liquid drops on ceramics or glass and then raised by 28% (the median by which the solid metals' calculated surface energies exceed their liquids' measured surface tensions), and were 0.76 J/m² too high on average, most of all on nitrides, SiC and diamond, and their differences were worse than predicting none (1.04 against 0.54 J/m²). The dipole is unchecked. Where two metals' barriers were calculated to differ by 0.65 eV or more, the measured difference was typically a third of that, so a ranking of metals is the calculation's, and may not hold in real contacts. The 25 electron barriers that were calculated at 0.6 eV or less, with 1.5 eV or more for holes, were 0.5 eV too low on average. About a fifth of the library was added after this comparison: most of its magnets, ordered alloys and semimetals, every crystal of over 24 atoms, and those with Pr, Nd or a noble gas. Eleven electron barriers with those metals, seven of them Cr's, were then 0.77 eV off, or 0.43 without Cr on BN, which was 2.2 eV too low. Three more were stopped unfinished.", "properties": {"electron barrier": {"bar": "missed, with an error in a change of substrate of 0.63 eV, against a bar of 0.40 and 1.31 for predicting no change", "least_change_taken_as_resolved": "0.65 eV"}, "hole barrier": {"bar": "missed, with an error in a change of substrate of 0.80 eV, against a bar of 0.40 and 1.71 for predicting no change", "least_change_taken_as_resolved": "0.8 eV"}}, "failed": {"a barrier's change between two metals on one substrate": "an error of 0.44 eV, against a bar of 0.40 and 0.38 for predicting no change", "work of separation": "an error in a change of 1.04 J/m², against a bar of 0.45 and 0.54 for predicting no change"}}, "known_limit": "Against measurements of liquid metals on crystals with a gap, this method's works of separation did worse than predicting no change. They are those of ideal, clean faces, and can be many times the measured ones, above all on diamond, SiC and nitrides. Our DFT code often warns that a k-mesh, which is shifted off Γ, lacks the crystal's symmetry. For 107 bulk crystals with that warning, the HSE06 gaps were within 0.1 eV of VASP's. Its effect on the slabs is untested.", "warnings": ["Nothing tests how far the two crystals would react in time, or whether this interface could be grown. Other faces, endings or oxygen contents can give very different values."], "caution": "Some of these results are doubtful; see the notes after them.", "substrate": {"formula": "TiPtGe", "space_group": "F-43m", "lattice_lengths_A": [5.937, 5.937, 5.937], "face": "(110)", "cells_in_the_ending": 1, "outer_planes_before_relaxing": "TiPtGe, TiPtGe at 2.1 Å", "on_the_relaxed_bare_face": "each element's outermost atom lies at a depth of 0.0 Å for Ge, 0.1 Å for Ti and 0.2 Å for Pt", "hse06_gap_eV": 1.5, "r2scan_rvv10_gap_without_spin_orbit_coupling_eV": 1.1, "spin_orbit_coupling_included": true, "bare_ionisation_energy_eV": 4.76, "bare_electron_affinity_eV": 3.26}, "film": {"formula": "LaCu2", "space_group": "P6/mmm", "lattice_lengths_A": [4.283, 4.283, 3.848], "face": "(10-10)", "cells_in_the_ending": 1, "outer_planes_before_relaxing": "Cu, Cu at 1.2 Å, La at 2.5 Å", "on_the_relaxed_bare_face": "each element's outermost atom lies at a depth of 0.0 Å for Cu and 1.8 Å for La", "note": "The lattice lengths are the unstrained crystal's, and the bare levels the strained film's.", "bare_work_function_eV": 4.07}, "fit": "3 cells of LaCu₂(10-10) on 2 of TiPtGe(110), with [1-210] along [1-10], in 49.8 Å² and 102 atoms; the film is strained by +2.9% and −2.0% in the plane and +0.2% along its normal", "values": {"electron_barrier_eV": 0.95, "hole_barrier_eV": 0.55, "work_of_separation_J_per_m2": 3.3, "shortest_distance_across_A": 2.41, "interface_dipole_eV": -0.14}, "standard_errors": {}, "definitions": {"electron_barrier_eV": "The substrate's conduction edge less the Fermi level.", "hole_barrier_eV": "The Fermi level less the substrate's valence edge.", "work_of_separation_J_per_m2": "The energy to part the interface into two relaxed slabs, with the film still strained.", "shortest_distance_across_A": "The shortest distance between an atom of the substrate and one of the film.", "interface_dipole_eV": "How far joining raises the film's levels against the substrate's, from where a common vacuum level puts them."}, "search": ["the learned potential PET-MAD, with D3's dispersion, relaxed 30 placings of 3 pairs of endings, and has a work of separation of 3.43 J/m² for this one", "TiPtGe ends, before relaxing and in one cell of its face, in TiPtGe, TiPtGe at 2.1 Å", "LaCu₂ ends, before relaxing and in one cell of its face, in Cu, Cu at 1.2 Å, La at 2.5 Å"], "other_endings": ["in the same DFT with LaCu₂ ending in Cu, La at 1.2 Å, Cu at 2.5 Å, which ranks 0.27 J/m² behind: electron barrier 0.96 eV, hole barrier 0.54 eV, dipole −0.20 eV and work of separation 3.00 J/m², with a bare work function of 4.02 eV for LaCu₂ and Cu–Pt nearest across (its joined cell's furthest atom, of Cu, moved 0.78 Å; less sure, for states deep in a bare slab's gap)", "in the same DFT with LaCu₂ ending in La, Cu at 1.2 Å, Cu at 2.5 Å, which ranks 0.85 J/m² behind: electron barrier 1.08 eV, hole barrier 0.43 eV, dipole −1.58 eV and work of separation 2.49 J/m², with a bare work function of 2.76 eV for LaCu₂ and La–Pt nearest across (its joined cell's furthest atom, of La, moved 0.56 Å; less sure, for states deep in a bare slab's gap)"], "bonding": "shortest distance across 2.41 Å (Cu–Ge, the film's atom first); contacts within 1.17 times their covalent radii and 0.7 Å of both atoms' shortest: Cu–Ge 14.0 per nm² at 2.41–2.69 Å, Cu–Pt 12.0 per nm² at 2.46–3.06 Å, Cu–Ti 16.0 per nm² at 2.52–3.10 Å", "structure": {"cell_A": [[4.198, 0.0, 0.0], [0.0, 11.874, 0.0], [0.0, 0.0, 50.4]], "symbols": "Ti Pt Ge Ti Pt Ge Ti Pt Ge Ti Pt Ge Ti Pt Ge Ti Pt Ge Ti Pt Ge Ti Pt Ge Ti Pt Ge Ti Pt Ge Ti Pt Ge Ti Pt Ge Ti Pt Ge Ti Pt Ge Ti Pt Ge Ti Pt Ge Ti Pt Ge Ti Pt Ge Ti Pt Ge Ti Pt Ge Ti Pt Ge Ti Pt Ge La Cu Cu La Cu Cu La Cu Cu La Cu Cu La Cu Cu La Cu Cu La Cu Cu La Cu Cu La Cu Cu La Cu Cu La Cu Cu La Cu Cu", "substrate_atoms": 66, "positions_from_the_learned_potential_A": [[0.0, 11.85, 7.7], [2.1, 4.44, 7.77], [0.0, 2.99, 7.61], [2.1, 2.96, 9.73], [4.2, 1.47, 9.76], [2.1, 0.02, 9.77], [0.0, 0.0, 11.85], [2.1, 4.46, 11.83], [0.0, 2.97, 11.85], [2.1, 2.97, 13.93], [0.0, 1.48, 13.93], [2.1, 0.0, 13.93], [0.0, 0.0, 16.03], [2.1, 4.45, 16.03], [0.0, 2.97, 16.03], [2.1, 2.97, 18.13], [0.0, 1.48, 18.13], [2.1, 0.0, 18.13], [0.0, 0.0, 20.23], [2.1, 4.45, 20.23], [0.0, 2.97, 20.23], [2.1, 2.97, 22.33], [0.0, 1.48, 22.33], [2.1, 0.0, 22.33], [0.0, 0.01, 24.43], [2.1, 4.43, 24.44], [0.0, 2.96, 24.42], [2.1, 3.01, 26.58], [4.2, 1.47, 26.51], [2.1, 11.86, 26.53], [4.2, 11.84, 28.68], [2.1, 4.73, 28.68], [0.0, 3.06, 28.47], [0.0, 5.91, 7.7], [2.1, 10.37, 7.77], [0.0, 8.92, 7.61], [2.1, 8.89, 9.73], [4.2, 7.41, 9.76], [2.1, 5.96, 9.77], [0.0, 5.94, 11.85], [2.1, 10.4, 11.83], [0.0, 8.91, 11.85], [2.1, 8.91, 13.93], [0.0, 7.42, 13.93], [2.1, 5.94, 13.93], [0.0, 5.94, 16.03], [2.1, 10.39, 16.03], [0.0, 8.91, 16.03], [2.1, 8.91, 18.13], [0.0, 7.42, 18.13], [2.1, 5.94, 18.13], [0.0, 5.94, 20.23], [2.1, 10.39, 20.23], [0.0, 8.91, 20.23], [2.1, 8.91, 22.33], [0.0, 7.42, 22.33], [2.1, 5.94, 22.33], [0.0, 5.92, 24.4], [2.1, 10.41, 24.42], [4.2, 8.93, 24.38], [2.1, 8.89, 26.48], [4.19, 7.42, 26.43], [2.1, 5.96, 26.48], [4.2, 6.1, 28.65], [2.1, 10.33, 28.59], [4.2, 8.93, 28.56], [0.0, 6.02, 42.79], [2.1, 8.0, 41.91], [0.0, 8.0, 40.6], [2.1, 6.02, 39.32], [4.2, 8.0, 38.14], [2.1, 8.0, 36.88], [0.0, 6.02, 35.65], [2.1, 7.98, 34.42], [0.0, 7.9, 33.14], [2.1, 5.87, 31.89], [0.0, 7.69, 30.71], [2.1, 7.65, 29.39], [0.0, 9.98, 42.79], [2.1, 0.08, 41.91], [0.0, 0.08, 40.6], [2.1, 9.97, 39.32], [4.2, 0.08, 38.14], [2.1, 0.08, 36.88], [0.0, 9.98, 35.65], [2.1, 11.69, 34.34], [0.01, 11.81, 32.84], [2.1, 9.66, 31.81], [0.0, 1.45, 30.68], [2.1, 0.22, 30.38], [0.0, 2.06, 42.79], [2.1, 4.04, 41.91], [0.0, 4.04, 40.6], [2.1, 2.06, 39.32], [4.2, 4.04, 38.14], [2.1, 4.04, 36.88], [0.0, 2.06, 35.65], [2.11, 4.24, 34.51], [0.01, 4.16, 33.18], [2.11, 2.12, 32.64], [0.01, 3.96, 30.71], [2.1, 2.5, 29.77]], "relaxed_positions_A": [[0.0, 11.85, 7.7], [2.1, 4.44, 7.77], [0.0, 2.99, 7.61], [2.1, 2.96, 9.73], [4.2, 1.47, 9.76], [2.1, 0.02, 9.77], [0.0, 0.0, 11.85], [2.1, 4.46, 11.83], [0.0, 2.97, 11.85], [2.1, 2.97, 13.93], [0.0, 1.48, 13.93], [2.1, 0.0, 13.93], [0.0, 0.0, 16.03], [2.1, 4.45, 16.03], [0.0, 2.97, 16.03], [2.1, 2.97, 18.13], [0.0, 1.48, 18.13], [2.1, 0.0, 18.13], [0.0, 0.0, 20.23], [2.1, 4.45, 20.23], [0.0, 2.97, 20.23], [2.1, 2.97, 22.33], [0.0, 1.48, 22.33], [2.1, 0.0, 22.33], [0.0, 0.0, 24.43], [2.1, 4.44, 24.44], [0.0, 2.97, 24.43], [2.1, 2.99, 26.56], [4.2, 1.48, 26.51], [2.1, 11.88, 26.52], [4.2, 11.83, 28.68], [2.1, 4.7, 28.68], [0.0, 2.99, 28.53], [0.0, 5.91, 7.7], [2.1, 10.37, 7.77], [0.0, 8.92, 7.61], [2.1, 8.89, 9.73], [4.2, 7.41, 9.76], [2.1, 5.96, 9.77], [0.0, 5.94, 11.85], [2.1, 10.4, 11.83], [0.0, 8.91, 11.85], [2.1, 8.91, 13.93], [0.0, 7.42, 13.93], [2.1, 5.94, 13.93], [0.0, 5.94, 16.03], [2.1, 10.39, 16.03], [0.0, 8.91, 16.03], [2.1, 8.91, 18.13], [0.0, 7.42, 18.13], [2.1, 5.94, 18.13], [0.0, 5.94, 20.23], [2.1, 10.39, 20.23], [0.0, 8.91, 20.23], [2.1, 8.91, 22.33], [0.0, 7.42, 22.33], [2.1, 5.94, 22.33], [0.0, 5.92, 24.41], [2.1, 10.4, 24.42], [4.2, 8.92, 24.4], [2.1, 8.88, 26.48], [4.2, 7.42, 26.46], [2.1, 5.96, 26.51], [4.2, 6.04, 28.68], [2.1, 10.36, 28.55], [4.2, 8.92, 28.59], [0.0, 6.0, 42.9], [2.1, 7.98, 42.01], [0.0, 7.98, 40.7], [2.1, 6.0, 39.43], [4.2, 7.99, 38.24], [2.1, 7.99, 36.98], [0.0, 6.01, 35.75], [2.1, 7.99, 34.5], [0.0, 7.93, 33.19], [2.1, 5.92, 31.93], [0.0, 7.69, 30.73], [2.1, 7.69, 29.34], [0.0, 9.96, 42.9], [2.1, 0.07, 42.01], [0.0, 0.07, 40.7], [2.1, 9.96, 39.43], [4.2, 0.07, 38.24], [2.1, 0.07, 36.98], [0.0, 9.97, 35.75], [2.1, 11.72, 34.43], [0.0, 11.83, 32.91], [2.1, 9.67, 31.8], [0.0, 1.43, 30.72], [2.1, 0.22, 30.4], [0.0, 2.05, 42.9], [2.1, 4.03, 42.01], [0.0, 4.03, 40.7], [2.1, 2.04, 39.43], [4.2, 4.03, 38.24], [2.1, 4.03, 36.98], [0.0, 2.05, 35.75], [2.1, 4.22, 34.59], [0.0, 4.19, 33.24], [2.1, 2.17, 32.65], [0.0, 3.97, 30.73], [2.1, 2.5, 29.77]], "largest_force_eV_per_A": 0.016}, "notes_on_the_results": {"warnings": ["Alone, the slab of TiPtGe has states deep in its gap, as a face that isn't fully reconstructed does. Its bare levels, the dipole and the work may therefore be far from a real surface's, and so may the line-up where the crystals hardly bond.", "The joined cell has rearranged, moving an atom of Cu in LaCu₂ by 1.5 Å, and another search could end elsewhere.", "Alone, the slab of LaCu₂ has rearranged, moving an atom of Cu by 1.9 Å, much as in the joined cell. Its bare levels are that slab's, and the work is measured against it."]}, "run_times": ["structure search with the learned potential PET-MAD and D3 (102 atoms): 155 s on 16 vCPUs (AMD EPYC).", "r²SCAN+rVV10 potentials and edges of a bulk crystal in our DFT code (3 atoms): 5 s on 16 vCPUs (AMD EPYC).", "HSE06 band edges of a bulk crystal in our DFT code (3 atoms): 8 s on 16 vCPUs (AMD EPYC).", "r²SCAN+rVV10 relaxation of a slab in our DFT code, 7 runs (36 to 102 atoms): 40 to 668 s each on 16 vCPUs (AMD EPYC, Intel Xeon).", "r²SCAN+rVV10 single point of a slab in our DFT code, 3 runs (102 atoms): 256 to 457 s each on 60 vCPUs (AMD EPYC, Intel Xeon).", "r²SCAN+rVV10 single point of a slab in our DFT code, 4 runs (36 to 66 atoms): 48 to 118 s each on 16 vCPUs (AMD EPYC, Intel Xeon)."]}